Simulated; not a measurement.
{"reaction": "Ni(CH2CHCH2)2 + CH3OH → Ni(CH2CHCH2)(CH3O) + CH3CHCH2", "what": "Protolysis in the gas: the CH3O of CH3OH takes the place of CH2CHCH2 on Ni, and that leaves with its H.", "abbreviations": {"CH2CHCH2": "allyl"}, "about": "One reaction of two uncharged molecules in the gas. The first is a precursor for atomic layer or chemical vapour deposition, a fragment of one or the product of its earlier exchanges, and the other a co-reactant, etchant, by-product or radical that it may meet. Such reactions run where doses overlap, and are only analogues of those on a surface. The reaction was listed by rule, so the same pair may react faster in another way, and its molecules may never have been made. Each is taken as a monomer, though some, such as BH3 and many of Al's, dimerise. Formulas show which atoms are joined, and no multiple bonds.", "method": {"program": "PySCF 2.15.1, in Gaussian basis sets with density fitting. Elements beyond Kr have scalar-relativistic core potentials, and lighter ones no relativity.", "search": "The learned potential OrbMol-v2 searched each molecule's shapes, conformers and spins. It sought the path from random guesses with the bonds half made, and by drawing the free molecules together, and followed each saddle down on both sides. Isomers of one complex are taken to interconvert freely.", "structures": "The lowest few forms of each molecule and the lowest path's saddles were relaxed in ωB97X-D3(BJ), in def2-TZVP with def2-SVP on C and H. So were that path's intermediates, and the reactants' complex and the deepest one where the potential binds them by over 34 kJ/mol, in one whole spin. That functional also gave the harmonic vibrations (by finite differences), the dipoles, the Mayer bond orders and the Hirshfeld charges, whose free atoms are spherical, spin-restricted Hartree–Fock ones.", "energies": "Single points on those structures in def2-TZVPD, with no counterpoise correction. ωB97M-V is the main method, and each molecule has the spin that is lowest in it. Open shells are unrestricted, and so is a singlet saddle, pair's complex or molecule with a partly filled d shell, where ωB97X-D3(BJ) finds that lower. Those states were tested for stability only in that functional, from which the others start. The d⁰ molecules of Cr, Ru and Os were tested too, unless a doubt says otherwise, but are taken as open shells only where all four functionals prefer that by 8 kJ/mol or more, since exact exchange favours it. Other singlet molecules are restricted and untested. r²SCAN has no exact exchange, and usually puts barriers too low. Spin–orbit coupling is left out, but for the levels of free O, OH and halogen atoms, which are from separate first-order PBE0 runs in our DFT code.", "CCSD(T)": "On restricted Hartree–Fock orbitals with a frozen core, in def2-TZVPP, plus MP2's change on going to def2-QZVPP. It isn't extrapolated to a complete basis. Transition metals' outer s and p shells, and the d shells of Ga to Br and In to I, are correlated in these valence bases with no counterpoise correction, which overbinds their saddles and complexes (by up to 26 kJ/mol, or 39%, in a few tests in MP2).", "thermal_terms": "Ideal gases at 1 bar, of rigid rotors with unscaled harmonic vibrations, each in one conformer. The entropy of modes under about 100 cm⁻¹ is damped by Grimme's formula. All the methods share these terms.", "rates": "Transition-state theory from the free reactants over each saddle, with Eckart's tunnelling. That is in series with their meeting, as hard spheres 5 Å across, and with the products' parting, by detailed balance with such a meeting (or for a single product, with its falling apart at kT/h). They're forward rates, in the limit of high pressure, with any complex in a steady state. An error of 10 kJ/mol changes one eightfold at 300 °C. The shared entropies' error can be tenfold too, and isn't in the spread."}, "known_errors": ["Against measurements on small molecules, ωB97M-V missed three of our five marks. Its reaction enthalpies are off by 7 kJ/mol on average (8%) in 27 cases with no transition metal, which passed, and by 20 (24%) in 14 with one, which missed. Its 16 rates of abstraction are off threefold on average, which passed. Its 12 other rates are off twentyfold, and their changes between like cases by 106%, which missed. The worst are its only two of transition metals: Ti(NMe2)4 with NH3 is ten million times too slow, for no known reason, and Fe(CO)4 with H2, which changes spin, 20,000 times too fast. Its 20 activation energies are off by 7 kJ/mol (42%), which missed. In that order CCSD(T), which lacks that Ti case, is off by 6%, 16%, elevenfold, eightfold and 21%. Four more cases have no calculated rate. Nearly all the rates are of silanes and germanes, and none is of Mo, W, Ru, Rh or Ir, nor of an exchange between centres, a silylation, an addition to an oxo or a transfer of O.", "In 47 random cases with a rate, most of them small, a separate search from other random starts gave one over ten times higher in 1 (2%), by 300,000 times, and over ten times lower in 2.", "DFT refines only the potential's lowest saddle for a stage, unless that fails. "], "molecules": {"Ni(CH2CHCH2)2": {"spin": "singlet", "reacting_bonds": ["Ni–C 1.97 Å, order 0.49; summed over that group's 3 donor atoms, 1.75"], "charges_e": ["Ni +0.10"], "dipole_D": 0.0, "symmetry_number": 2}, "CH3OH": {"spin": "singlet", "reacting_bonds": ["H–O 0.96 Å, order 0.98"], "dipole_D": 1.78, "symmetry_number": 1}, "Ni(CH2CHCH2)(CH3O)": {"spin": "singlet", "reacting_bonds": ["Ni–O 1.74 Å, order 0.88"], "charges_e": ["Ni +0.21"], "dipole_D": 2.81, "symmetry_number": 1}, "CH3CHCH2": {"spin": "singlet", "reacting_bonds": ["H–C 1.10 Å, order 0.96"], "dipole_D": 0.39, "symmetry_number": 1}}, "reaction_enthalpy_at_298_K_kJ_mol": {"ωB97M-V": 65.9, "PW6B95-D3(BJ)": 64.3, "PBE0-D3(BJ)": 68.8, "r²SCAN-D4": 65.5, "CCSD(T)": 63.1, "range": "5.7 kJ/mol, 9% of their mean size", "signs": "agree"}, "of_which_zero_point_kJ_mol": -2.0, "reaction_entropy_at_298_K_J_mol_K": 40.5, "ωB97M-V_reaction_free_energy_at_1_bar_kJ_mol": {"100 °C": 51.4, "200 °C": 48.3, "300 °C": 45.5, "400 °C": 42.8}, "paths": [{"whole_spin": "singlet", "tries": 160, "path": "The lowest found. A lower one may exist.", "stages": [{"saddle_between": "the reactants' complex and the products' complex, by descents on the potential, whose saddle is like this one", "imaginary_mode_cm-1": "1294i", "enthalpy_over_the_free_reactants_at_298_K_kJ_mol": {"ωB97M-V": 49.5, "PW6B95-D3(BJ)": 52.0, "PBE0-D3(BJ)": 40.8, "r²SCAN-D4": 31.0, "range": "21.0 kJ/mol, 48% of their mean size", "signs": "agree"}, "of_which_zero_point_kJ_mol": -7.4, "entropy_at_298_K_J_mol_K": -153.5, "parting": ["Ni–C 2.09 Å, order 0.55; summed over that group's 3 donor atoms, 0.77", "H–O 1.24 Å, order 0.38"], "forming": ["Ni–O 1.87 Å, order 0.48", "H–C 1.36 Å, order 0.56"], "charge_on_the_first_reactants_atoms_e": 0.05, "structure_Å": "Ni 0.00 0.00 0.00; C 0.55 1.95 -0.54; H 0.28 1.94 -1.60; H -0.06 2.61 0.08; C 1.90 1.82 -0.21; H 2.17 2.05 0.84; C 2.92 1.26 -1.01; H 2.81 1.36 -2.10; H 3.95 1.33 -0.64; C -0.93 -1.63 0.70; H -0.95 -2.56 0.13; H -0.48 -1.70 1.70; C -1.84 -0.61 0.40; H -2.50 -0.71 -0.47; C -1.62 0.67 0.95; H -2.20 1.52 0.59; H -1.23 0.76 1.98; C 1.89 -2.20 -0.68; H 1.20 -2.79 -1.30; H 2.90 -2.31 -1.10; H 1.90 -2.63 0.34; O 1.53 -0.84 -0.68; H 2.40 0.02 -0.84"}], "lowest_complexes_found": [{"what": "the products' complex", "enthalpy_over_the_free_reactants_at_298_K_kJ_mol": {"ωB97M-V": -13.7, "PW6B95-D3(BJ)": -7.8, "PBE0-D3(BJ)": -7.5, "r²SCAN-D4": -25.0, "range": "17.5 kJ/mol, 130% of their mean size", "signs": "agree"}, "entropy_at_298_K_J_mol_K": -146.4, "parting": ["Ni–C 2.12 Å, order 0.47; summed over that group's 3 donor atoms, 0.90", "H–O 2.48 Å, order 0.00"], "forming": ["Ni–O 1.82 Å, order 0.73", "H–C 1.10 Å, order 0.95"], "charge_on_the_first_reactants_atoms_e": 0.27}]}], "rates": {"°C": [100, 200, 300, 400], "log10_rate_constant_cm3_per_molecule_and_s": {"ωB97M-V": [-21.4, -19.9, -18.8, -18.0], "PW6B95-D3(BJ)": [-21.8, -20.1, -19.0, -18.2], "PBE0-D3(BJ)": [-20.2, -18.9, -18.0, -17.4], "r²SCAN-D4": [-18.9, -17.8, -17.1, -16.6], "range": [2.9, 2.3, 1.9, 1.6]}, "ωB97M-V_log10_chance_per_collision": [-12.1, -10.6, -9.5, -8.8], "ωB97M-V_limited_at_300_°C_by": "a saddle", "ωB97M-V_tunnelling_factor_at_the_highest_saddle": [1.0, 1.0, 1.0, 1.0]}, "doubts": ["Some of these results are doubtful; see the notes after them."], "notes_on_the_results": {"doubts": ["CCSD(T) is unsure for Ni(CH2CHCH2)2, whose T1 diagnostic is 0.046.", "CCSD(T) is unsure for Ni(CH2CHCH2)(CH3O), whose T1 diagnostic is 0.063.", "On the potential the singlet saddle's descent towards the reactants stops in a strained form, about 20 kJ/mol over them. The way between the two wasn't sought, so the barrier may be higher."]}, "run_times": ["search over shapes, conformers and spins, with the learned potential OrbMol-v2, 4 runs (6 to 17 atoms): 12 to 77 s each on 4 vCPUs (AMD EPYC).", "ωB97X-D3(BJ) relaxations and vibrations, and single points in four functionals, in PySCF, 2 runs (14 to 17 atoms): 743 to 1,403 s each on 8 vCPUs (Intel Xeon).", "ωB97X-D3(BJ) relaxations and vibrations, and single points in four functionals, in PySCF, 2 runs (6 to 9 atoms): 31 to 117 s each on 4 vCPUs (AMD EPYC).", "search for a reaction's path, with the learned potential OrbMol-v2, 2 runs (23 atoms): 795 to 849 s each on 16 vCPUs (AMD EPYC).", "ωB97X-D3(BJ) saddle search and vibrations, and single points in four functionals, in PySCF (23 atoms): 1,508 s on 8 vCPUs (AMD EPYC).", "ωB97X-D3(BJ) relaxation of a complex, its vibrations, and single points in four functionals, in PySCF (23 atoms): 2,223 s on 8 vCPUs (AMD EPYC).", "CCSD(T) in a triple-zeta basis, and MP2 in that and a quadruple-zeta one, in PySCF (17 atoms): 2,393 s on 32 vCPUs (AMD EPYC).", "CCSD(T) in a triple-zeta basis, and MP2 in that and a quadruple-zeta one, in PySCF, 2 runs (6 to 9 atoms): 21 to 78 s each on 4 vCPUs (AMD EPYC, Intel Xeon).", "CCSD(T) in a triple-zeta basis, and MP2 in that and a quadruple-zeta one, in PySCF (14 atoms): 1,801 s on 16 vCPUs (AMD EPYC)."]}